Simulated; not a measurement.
{"property": "how strain changes a point defect's energies", "host": "zinc-blende ZnS", "formula": "ZnS", "defect": "Cl on a site of S paired with a vacancy of Zn", "symbol": "Cl_S–v_Zn", "method": "Plane-wave PAW DFT, in a supercell of 256 sites with one k-point away from Γ, Gaussian smearing of 0.01 eV and no symmetry, at 0 K and without vibrations, dispersion or spin–orbit coupling. Each charge starts from its own lowest site, structure and spin, which a search of many sites, rebonded shapes and random moves had found in r²SCAN and HSE06, without strain and with an older build. HSE06 relaxed the atoms to 0.005 eV/Å without strain, and to 0.01 at each strain of the series. DD-r²SCAN and r²SCAN each moved the atoms again, without strain. Each method has its own lattice and elastic constants, and its cutoff's middle is 390 eV in HSE06, 450 eV in DD-r²SCAN and 450 eV in r²SCAN. DD-r²SCAN is a dielectric-dependent global hybrid on r²SCAN, whose 18.4% of exact exchange is the inverse of r²SCAN's optical permittivity. G₀W₀ gives only the slope of the host's gap, on r²SCAN's orbitals and lattice and among 6×6×6 k-points. Each relaxed cell was searched for lower electronic states. A strained one starts from the unstrained structure and magnetic order, so another form may come lower under strain. Dipoles come from the stress less the perfect supercell's, averaged over the defect's own symmetry. Charged formation energies have Kumagai and Oba's correction, with r²SCAN's static permittivity and its slope in the strain. Their dipoles take the band edge's own slope, in place of the program's estimated offset.", "known_error": "Against measurements, and as a share of their mean size, HSE06 missed the volumes of 12 dopants in Si, Ge, GaAs and diamond by 20% on average, the pressure shifts of 16 levels in Si, Ge, GaAs and InP by 19%, and the traceless dipoles of 6 defects in Si and diamond by 26%, with every clear sign right. Most of those levels' shifts are largely the band's own. No other host was checked, and so no oxide or nitride.", "definitions": "Strain and stress are positive in tension. The conventional cell's a lies along x and its b in the plane of x and y, and tensors are listed as xx, yy, zz, yz, xz and xy. The elastic dipole is minus the formation energy's slope in the strain, with the atoms' chemical potentials fixed. The relaxation volume is that energy's slope in the pressure, where 1 Å³ is 6.24 meV/GPa. It's the crystal's change of volume at a fixed number of sites. An atom's listed neighbours are only its nearest, and may leave out bonds that are over about a tenth longer. So these volumes and the series leave out the new site that a vacancy's atom may take elsewhere, which its formation volume and enthalpy would include. A charged defect's values depend on where its electrons go, and have the Fermi level tied to the valence band's top unless they name the conduction band. Where a strain splits either edge, dipoles and slopes take its mean, while the series takes the highest valence state and the lowest conduction one. Under biaxial strain the crystal is a film on the named plane with a free face, and under uniaxial stress a bar along the named direction with free sides, both by linear elasticity.", "notes": ["By the search it can also take the charge +1, at which it wasn't strained."], "host_crystal": {"space_group": "F-43m", "a_b_c_Å": {"HSE06": [5.425, 5.425, 5.425], "DD-r²SCAN": [5.393, 5.393, 5.393], "r²SCAN": [5.39, 5.39, 5.39]}, "volume_per_atom_Å3": {"HSE06": 19.96, "DD-r²SCAN": 19.61, "r²SCAN": 19.58}, "bulk_modulus_GPa": {"HSE06": 75, "DD-r²SCAN": 80, "r²SCAN": 79}, "elastic_constants_in_HSE06_GPa": {"C11": 103, "C12": 61, "C44": 48}, "band_gap_eV": {"HSE06": 3.28, "DD-r²SCAN": 3.93, "r²SCAN": 2.71}, "gap_under_pressure_meV_per_GPa": {"HSE06": 63.2, "DD-r²SCAN": 61.6, "r²SCAN": 58.5, "G₀W₀": 63.8}, "dipole_to_add_per_unit_charge_for_the_conduction_band_in_HSE06_eV": [4.7, 4.7, 4.7, 0.0, 0.0, 0.0]}, "states": [{"charge": -1, "net_spin_μB": 0, "structure_in_HSE06": {"point_group_within_0.04_Å": "3m", "in_words": "One Cl has 3 Zn at 2.45 Å, and lies on a site of S, which in the perfect crystal has 4 neighbours at a mean 2.35 Å. A site of Zn, which in the perfect crystal has 4 neighbours at a mean 2.35 Å, is empty, with 3 S at 2.27 Å and 1 Cl at 2.49 Å from its middle.", "nearest_atoms_Å": ["Cl -0.72 -0.72 0.72", "S 2.02 2.02 0.60", "S -0.60 2.02 -2.02", "S 2.02 -0.60 -2.02", "Zn -2.07 -2.07 -0.81", "Zn 0.81 -2.07 2.07", "Zn -2.07 0.81 2.07"]}, "Bader_charges_and_volumes_in_HSE06": "Cl -0.64 e and 28.5 Å³; the perfect host's S -0.98 e and 26.7 Å³; the perfect host's Zn +0.98 e and 13.2 Å³", "elastic_dipole_eV": {"HSE06": [-1.8, -1.8, -1.8, 0.0, 0.0, 0.0], "DD-r²SCAN": [-2.5, -2.5, -2.5, 0.0, 0.0, 0.0], "r²SCAN": [-2.7, -2.7, -2.7, 0.0, 0.0, 0.0]}, "relaxation_volume_Å3": {"HSE06": -3.9, "DD-r²SCAN": -5.0, "r²SCAN": -5.4}, "relaxation_volume_with_the_Fermi_level_at_the_conduction_band_Å3": {"HSE06": -14.0, "DD-r²SCAN": -14.9, "r²SCAN": -14.8}, "slopes_of_the_formation_energy": {"meV_per_%_of_biaxial_strain": {"(0 0 1)": {"HSE06": 15, "DD-r²SCAN": 20, "r²SCAN": 21}}, "meV_per_%_of_strain_under_uniaxial_stress": {"[1 1 0]": {"HSE06": 8, "DD-r²SCAN": 10, "r²SCAN": 11}}}}], "agreement_of_the_methods": "Each of the defect's volumes and slopes has 3 methods. Of the 4 that aren't close to zero, they agree on every sign, and their range is a median 29% of the largest size.", "series_in_HSE06": {"hydrostatic_pressure": {"volume_change_%": [-1.5, 0.0, 1.5], "pressure_GPa": [1.16, 0.0, -1.09], "band_gap_eV": [3.355, 3.284, 3.213], "charge_-1": {"change_in_formation_energy_meV": [-37, 0, 20], "mean_distance_from_Cl_to_its_3_nearest_Zn_Å": [2.432, 2.446, 2.46], "mean_distance_from_an_empty_site_of_Zn_to_its_neighbours_Å": [2.279, 2.321, 2.364]}}, "biaxial_strain_on_(0 0 1)": {"strain_%": [-2.0, -1.0, 0.0, 1.0, 2.0], "stress_GPa": [-1.97, -0.95, 0.0, 0.9, 1.75], "volume_change_per_unit_strain": 0.82, "band_gap_eV": [3.3, 3.295, 3.284, 3.194, 3.108], "rise_of_the_valence_top_beyond_its_mean_slope_meV": [58, 27, 0, 50, 95], "what_spin–orbit_coupling_would_add_to_that_rise_meV": [-1, -1, 0, -14, -19], "charge_-1": {"change_in_formation_energy_meV": [-115, -50, 0, -40, -88], "mean_distance_from_Cl_to_its_3_nearest_Zn_Å": [2.432, 2.439, 2.446, 2.454, 2.462], "mean_distance_from_an_empty_site_of_Zn_to_its_neighbours_Å": [2.276, 2.298, 2.321, 2.345, 2.37]}}, "uniaxial_stress_along_[1 1 0]": {"strain_%": [-1.0, 0.0, 1.0], "stress_GPa": [-0.96, 0.0, 0.93], "volume_change_per_unit_strain": 0.42, "band_gap_eV": [3.26, 3.284, 3.237], "rise_of_the_valence_top_beyond_its_mean_slope_meV": [42, 0, 25], "what_spin–orbit_coupling_would_add_to_that_rise_meV": [-13, 0, -5], "charge_-1": {"change_in_formation_energy_meV": [-53, 0, -20], "mean_distance_from_Cl_to_its_3_nearest_Zn_Å": [2.444, 2.446, 2.448], "mean_distance_from_an_empty_site_of_Zn_to_its_neighbours_Å": [2.309, 2.321, 2.334]}}}, "run_times": ["HSE06 relaxation and search for lower states of the perfect supercell, in the DFT code (256 atoms): 50 s on one H200.", "HSE06 relaxation and search for lower states, in the DFT code (255 atoms): 59 s on one H100.", "HSE06 relaxations and searches for lower states under strain of the perfect supercell, in the DFT code, 3 runs (256 atoms): 87 to 178 s each on one H200.", "HSE06 relaxations and searches for lower states under strain, in the DFT code (255 atoms): 396 s on one H100.", "DD-r²SCAN relaxation and search for lower states of the perfect supercell, in the DFT code (256 atoms): 86 s on one H200.", "DD-r²SCAN relaxation and search for lower states, in the DFT code (255 atoms): 84 s on one H100.", "r²SCAN relaxation and search for lower states of the perfect supercell, in the DFT code (256 atoms): 191 s on 32 vCPUs (AMD EPYC).", "r²SCAN relaxation and search for lower states, in the DFT code (255 atoms): 264 s on 32 vCPUs (AMD EPYC 9755)."]}